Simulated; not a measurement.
{"material": "perovskite SrTiO₃ with 2 La for Sr and 2 Al for Ti in 8 formula units, with its cations in a quasi-random order, stress-free", "wanted": "its energy against competing phases", "series": ["perovskite SrTiO₃ with n times 1 La for Sr and 1 Al for Ti, with its cations in a quasi-random order, stress-free: the share changes", "perovskite SrTiO₃ with 2 M for Sr and 2 Al for Ti in 8 formula units, with its cations in a quasi-random order, stress-free: M changes", "perovskite SrTiO₃ with 2 La for Sr and 2 M for Ti in 8 formula units, with its cations in a quasi-random order, stress-free: M changes", "perovskite SrTiO₃ with 2 La for Sr in 8 formula units, made neutral, with its cations in a quasi-random order, stress-free: what makes it neutral changes", "perovskite ATiO₃ with 2 La for A and 2 Al for Ti in 8 formula units, with its cations in a quasi-random order, stress-free: A changes"], "method": "Plane-wave PAW DFT in VASP 6.6.1 (a patched build, r10), at 0 K and without spin, in a neutral periodic cell, Sr₆La₂Ti₆Al₂O₂₄. It has a cutoff of 600 eV, mostly the GW potentials, a correction for Pulay stress, and 8 k-points, moved a quarter of a step off Γ. Its cations' order is the one in that cell whose pair correlations are nearest to a random alloy's. The learned potential PET-MAD searched for distortions from 34 shaken starts, and PBEsol relaxed its lowest 2 minima and went on from the lowest. As the cell repeats, its added La and Al atoms form endless rows of sites under 4 Å apart. Each functional relaxed the atoms and the lattice itself, and went on downhill wherever a vibration at Γ was unstable, alone or with a strain, whose stiffness was taken from the learned potential. So only distortions with this cell's period were tried. Each other phase has its own search and relaxations, in a cell and on a k-mesh of its own. HSE06's energies are for the r²SCAN+rVV10 structures, as PBEsol's on a fine k-mesh plus the hybrid's change from it on a coarse one.", "definitions": "A formula unit is that of the undoped host, SrTiO₃, with its share of any added or missing atoms. Energies have no zero-point or thermal part, and no surfaces. A cell's framework is the bonds of the cations on Ti's sites, up to 1.3 times each one's mean length. The cell counts as its phase while it keeps most of the ideal framework's bonds, gains few others, and keeps roughly its shape, so it may be tilted, distorted, or rebuilt around a dopant. Coordinations are Hoppe's effective ones. Other compounds of these elements, which weren't tried, may lie lower.", "known_errors": ["These energies have no check against measurements for such oxides.", "In four cases, finer k-meshes moved these energies by up to 1.5 meV per formula unit (6% of that difference), and HSE06's by up to 4 meV (1% of that one).", "A doped cell is one arrangement, and not an average over them. So the arrangement, and the cell's shape, can decide the sign of a change, and of a trend with the share.", "The learned potential slightly favours polar forms. Of the first 135 cells that were searched again from another seed, two ended lower, by 1 and 4 meV per formula unit. "], "a_formula_unit_could_split_into": {"perovskite SrTiO₃": 0.75, "perovskite LaAlO₃": 0.25}, "its energy over the compounds into which it could split, in meV per formula unit": {"r²SCAN+rVV10": 40.6, "PBEsol": 28.7, "LDA": 25.3, "HSE06": 37.2, "methods_agree_on_the_sign": "yes"}, "each_phase_in_r²SCAN+rVV10": {"perovskite": {"space_group": "Amm2", "a_b_c_A": [3.862, 3.87, 3.87], "volume_per_formula_unit_A3": 57.85, "mean_bond_A_and_coordination": {"La": [2.647, 10.8], "Sr": [2.712, 11.1], "Ti": [1.947, 6.0], "Al": [1.926, 6.0]}, "framework's_bonds": {"ideal": 48, "lost": 0, "new": 0}, "largest_shift_from_an_ideal_site_A": 0.35, "HSE06_gap_eV": 3.38}, "perovskite SrTiO₃": {"space_group": "Cc", "a_b_c_A": [3.899, 3.899, 3.894], "volume_per_formula_unit_A3": 59.2, "mean_bond_A_and_coordination": {"Sr": [2.743, 11.7], "Ti": [1.949, 5.9]}, "framework's_bonds": {"ideal": 24, "lost": 0, "new": 0}, "largest_shift_from_an_ideal_site_A": 0.13, "HSE06_gap_eV": 3.49}, "perovskite LaAlO₃": {"space_group": "Imma", "a_b_c_A": [3.784, 3.775, 3.784], "volume_per_formula_unit_A3": 54.04, "mean_bond_A_and_coordination": {"La": [2.65, 11.4], "Al": [1.896, 6.0]}, "framework's_bonds": {"ideal": 24, "lost": 0, "new": 0}, "largest_shift_from_an_ideal_site_A": 0.18, "HSE06_gap_eV": 5.15}}, "run_times": ["a search with the learned potential PET-MAD, 3 runs (20 to 40 atoms): 97 to 241 s each on 16 vCPUs (AMD EPYC).", "PBEsol relaxation in VASP, 3 runs (40 atoms): 256 to 432 s each on 32 vCPUs (AMD EPYC).", "PBEsol forces on displaced atoms in VASP, 8 runs (40 atoms): 963 to 2,530 s each on 32 vCPUs (AMD EPYC, Intel Xeon).", "r²SCAN+rVV10 relaxation in VASP (40 atoms): 1,831 s on 32 vCPUs (AMD EPYC).", "PBEsol permittivity and Born charges by perturbation theory in VASP, 2 runs (40 atoms): 1,809 to 2,747 s each on 32 vCPUs (AMD EPYC).", "r²SCAN+rVV10 forces on displaced atoms in VASP, 4 runs (40 atoms): 715 to 1,286 s each on 32 vCPUs (AMD EPYC).", "r²SCAN+rVV10 relaxation under constant forces in VASP, 2 runs (40 atoms): 1,451 to 1,497 s each on 32 vCPUs (AMD EPYC, Intel Xeon).", "r²SCAN+rVV10 levels on a fine mesh in VASP (40 atoms): 870 s on 32 vCPUs (AMD EPYC).", "PBEsol relaxation under constant forces in VASP, 2 runs (40 atoms): 784 to 875 s each on 32 vCPUs (AMD EPYC).", "PBEsol levels on a fine mesh in VASP, 2 runs (40 atoms): 439 to 518 s each on 32 vCPUs (AMD EPYC, Intel Xeon).", "LDA relaxation in VASP (40 atoms): 453 s on 32 vCPUs (Intel Xeon).", "LDA forces on displaced atoms in VASP (40 atoms): 1,088 s on 32 vCPUs (Intel Xeon).", "LDA permittivity and Born charges by perturbation theory in VASP (40 atoms): 1,573 s on 32 vCPUs (AMD EPYC).", "LDA relaxation under constant forces in VASP (40 atoms): 605 s on 32 vCPUs (AMD EPYC).", "LDA levels on a fine mesh in VASP (40 atoms): 483 s on 32 vCPUs (AMD EPYC).", "HSE06 single point in VASP, 3 runs (20 to 40 atoms): 255 to 1,274 s each on 32 vCPUs (AMD EPYC).", "dielectric-dependent hybrid single point in VASP (40 atoms): 917 s on 32 vCPUs (AMD EPYC).", "PBEsol relaxation in VASP, 6 runs (20 atoms): 97 to 380 s each on 16 vCPUs (AMD EPYC, Intel Xeon).", "PBEsol forces on displaced atoms in VASP, 4 runs (20 atoms): 868 to 1,289 s each on 16 vCPUs (AMD EPYC, Intel Xeon).", "r²SCAN+rVV10 relaxation in VASP, 3 runs (20 atoms): 293 to 1,237 s each on 16 vCPUs (AMD EPYC).", "PBEsol permittivity and Born charges by perturbation theory in VASP, 2 runs (20 atoms): 805 to 1,308 s each on 16 vCPUs (AMD EPYC).", "r²SCAN+rVV10 forces on displaced atoms in VASP, 5 runs (20 atoms): 537 to 840 s each on 16 vCPUs (AMD EPYC).", "LDA relaxation in VASP, 2 runs (20 atoms): 229 to 856 s each on 16 vCPUs (AMD EPYC).", "LDA forces on displaced atoms in VASP, 3 runs (20 atoms): 135 to 360 s each on 16 vCPUs (AMD EPYC).", "PBEsol levels on a fine mesh in VASP, 2 runs (20 atoms): 130 to 176 s each on 16 vCPUs (AMD EPYC)."]}